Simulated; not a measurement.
{"formula": "BaPd2Ga2", "space_group": "P2_1/c", "property": "orbital make-up of the electronic states", "method": {"name": "r²SCAN, with Löwdin's projections of the states", "program": "our DFT code", "known_error": "In our tests on 61 crystals, our DFT code and VASP agreed within 0.05 eV on a centre and 1 point on a share nine times in ten, but another choice of orbitals often changes a share by 10 to 60% of itself, and typically moves a centre by 0.1 eV, or by 0.3 for an early metal's d and 0.7 for a metal's p."}, "notes": ["Our DFT code projects the states on free atoms' orbitals, made orthogonal by Löwdin's method, and our own script averages over energy, so counts and shares are approximate.", "A shell's centre is the mean energy of the middle 80% of its filled states, over all its element's atoms, and its marks are the means around their 10% and 90% points. Its count includes its share of the bonds, so a formally empty shell has one too.", "Energies are from the Fermi level, and states are counted down to −12 eV, or −17 for Ba 5p, Ga 4s and Ga 4p. A shell may have gaps between its marks, so its centre is a mean and needn't be a level. Weight in a distant band can pull a mark far out, and the centre too.", "Densities of states are of both spins, and are converged to about 5%, except beside narrow peaks and in dips. Those at the Fermi level are averaged over about 0.1 eV, so beside a steep edge they take in its tail.", "The rest of the states lies in shells that aren't named, such as most elements' outer s, or in no orbital, as between the atoms. Most metals' empty p shells aren't projected on, so their neighbours' counts and shares take in part of that weight.", "The empty d shell of Ba is projected on for the shares, and not for the counts.", "The d shell of Ba is wide enough to take in part of the neighbours' states, so its weight at the Fermi level can be too high.", "These states are calculated without spin–orbit coupling, which would split Ba 5p."], "values": {"filled_shells": {"Ba 5p": {"electrons_per_atom": 6.0, "centre_eV": -13.9, "lower_mark_eV": -14.1, "upper_mark_eV": -13.5}, "Pd 4d": {"electrons_per_atom": 9.3, "centre_eV": -3.41, "lower_mark_eV": -4.8, "upper_mark_eV": -2.4}, "Ga 4s": {"electrons_per_atom": 1.3, "centre_eV": -6.39, "lower_mark_eV": -8.2, "upper_mark_eV": -1.8}, "Ga 4p": {"electrons_per_atom": 2.3, "centre_eV": -2.53, "lower_mark_eV": -6.0, "upper_mark_eV": -0.4}}, "states_at_the_fermi_level_per_eV_per_atom": 0.41, "mean_states_per_eV_per_atom_in_ranges_from_the_fermi_level": {"−1.5 to 0 eV": 0.4, "−0.3 to 0 eV": 0.41, "0 to 0.3 eV": 0.38, "0 to 1.5 eV": 0.49}, "shares_at_the_fermi_level_percent": {"Ga 4p": 47, "Ba 5d": 22, "Pd 4d": 16, "Ga 4s": 5, "the rest": 9}, "states_at_the_fermi_level_per_eV_per_atom_of_its_element": {"Ba 5d": 0.46, "Pd 4d": 0.17, "Ga 4s": 0.051, "Ga 4p": 0.49}}, "structure": {"cell": {"a": 8.492, "b": 6.717, "c": 8.065, "beta": 94.04}, "sites": [["Ba", "4e", 0.234, 0.1079, -0.0046], ["Pd", "4e", 0.149, 0.6724, 0.1731], ["Pd", "4e", 0.3697, 0.5952, 0.8957], ["Ga", "4e", 0.0725, 0.5717, 0.8715], ["Ga", "4e", 0.4449, 0.6579, 0.1924]], "relaxed_in": "r²SCAN", "starting_structure": "a guess, made by putting other elements into another crystal's structure, and relaxing or resizing it with learned potentials"}, "ground_state": {"method": "r²SCAN", "program": "our DFT code", "energy_above_hull_meV_per_atom": 0, "magnetic_order": "none"}, "notes_on_the_results": {"notes": ["Within 1.5 eV of the Fermi level the density of states, per eV and atom and averaged over about 0.1 eV, is highest (0.58) at +1.15 eV. Within 1.5 eV of the Fermi level it is lowest (0.32) at −1.10 eV."]}, "run_times": {"this_property": ["Our DFT code, r²SCAN single point with density of states, 2 runs (20 atoms, 150 k-points, 640-point k-mesh for the density of states): 1.8 to 2.2 min each on 16 vCPUs (Intel Xeon).", "Of these, the runs added for the analysis of the shells (methods run: r²SCAN) used 36 vCPU-minutes.", "Of these, the runs added for the analysis of the Fermi level (methods run: r²SCAN) used 29 vCPU-minutes.", "A calculation may also rest on runs that weren't added for it."]}}